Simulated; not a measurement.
{"series": "Wet etching by water, helped by H₃PO₄, with 3 further water molecules: Si–NH₂, with NH₂ or OH on the centre", "what_changes": "the number of OH groups on the centre", "about": "These values are gathered from the members' own records, and the series may have further members that aren't given here. A pair of members is compared in the methods that have both. The methods disagree on it if two put it in opposite orders, each by more than any stated margin, and it's otherwise too close to tell if one is within that margin. Signs are counted likewise. A percentage is null where the mean size is within the margin. Agreement between methods doesn't show that they're right.", "quantities": [{"quantity": "the free-energy barrier at 25 °C, in kJ/mol, as the largest rise from the separate reactants, their complex or an intermediate", "methods_and_checks": ["Each cluster is a free molecule, whose name gives the bond that breaks after a dash, or as atoms 1 and 2 of its SMILES, and one step's rate isn't a film's etch rate. The functionals' values are def2-TZVPD single points by PySCF 2.15.1, in SMD water unless another continuum is named, on B3LYP-D4's structures, which a learned potential proposed, and with B3LYP-D4's vibrations. Any CCSD(T) is Psi4 1.11's DLPNO, with MP2's correction to the basis limit and ωB97M-V's solvation. The separate reactants are the cluster alone, and the etchant with its waters, each at 1 mol/L but for water, which is pure. Every method's barrier is along the path whose top is the lowest found by ωB97M-V, though it may start from a minimum beside that path, and every method's highest free energy is on that same path, which needn't be the lowest by the other methods. These calculations missed their check against measurements. ωB97M-V's barriers are 13 kJ/mol (17%) off on average for molecules in water, and order 49 of 53 clearly different pairs rightly, but its differences are about as far off as the measured ones are large. Against films' etch rates it's 27 kJ/mol (30%) off for Si, Ge and their compounds, and 44 (54%) too low for metals' oxides. It orders only 24 of 35 clear pairs of films rightly, and wrongly makes nitride faster than silica in dilute HF, and Ge slower than Si in H₂O₂.", "Water's own path also runs in such a bath, so a barrier above water's doesn't mean that this etchant slows the step."], "members": [{"member": "Si(NH₂)₂(OH)–NH₂", "note": "Associative.", "ωB97M-V": 32.9, "PBE0-D3(BJ)": 35.6, "r²SCAN-D4": 35.0, "LC-ωPBE-D3(BJ)": 39.6, "ωB97M-V in C-PCM": 19.9}, {"member": "Si(NH₂)(OH)₂–NH₂", "note": "Associative.", "ωB97M-V": 30.5, "PBE0-D3(BJ)": 28.6, "r²SCAN-D4": 30.1, "LC-ωPBE-D3(BJ)": 35.8, "ωB97M-V in C-PCM": 20.6}, {"member": "Si(OH)₃–NH₂", "note": "Associative. Its record lists a doubt.", "ωB97M-V": 31.4, "PBE0-D3(BJ)": 38.1, "r²SCAN-D4": 35.4, "LC-ωPBE-D3(BJ)": 33.4, "CCSD(T)": 34.5, "ωB97M-V in C-PCM": 38.9}], "agreement": {"margin": 4.0, "all methods": {"on_each_member's_sign": {"agree": 3, "disagree": 0}, "on_each_pair's_order": {"agree": 0, "disagree": 1, "too_close_to_tell": 2}}, "PBE0-D3(BJ) against ωB97M-V": {"on_each_member's_sign": {"agree": 3, "disagree": 0}, "on_each_pair's_order": {"agree": 0, "disagree": 0, "too_close_to_tell": 3}, "mean_difference": 2.5, "mean_absolute_difference_as_percent_of_the_mean_size": 11.9, "mean_absolute_difference_in_changes_between_members_as_percent_of_their_mean_size": null}, "r²SCAN-D4 against ωB97M-V": {"on_each_member's_sign": {"agree": 3, "disagree": 0}, "on_each_pair's_order": {"agree": 0, "disagree": 0, "too_close_to_tell": 3}, "mean_difference": 1.9, "mean_absolute_difference_as_percent_of_the_mean_size": 6.9, "mean_absolute_difference_in_changes_between_members_as_percent_of_their_mean_size": null}, "LC-ωPBE-D3(BJ) against ωB97M-V": {"on_each_member's_sign": {"agree": 3, "disagree": 0}, "on_each_pair's_order": {"agree": 0, "disagree": 0, "too_close_to_tell": 3}, "mean_difference": 4.67, "mean_absolute_difference_as_percent_of_the_mean_size": 14.8, "mean_absolute_difference_in_changes_between_members_as_percent_of_their_mean_size": null}, "ωB97M-V in C-PCM against ωB97M-V": {"on_each_member's_sign": {"agree": 3, "disagree": 0}, "on_each_pair's_order": {"agree": 0, "disagree": 0, "too_close_to_tell": 3}, "mean_difference": -5.13, "mean_absolute_difference_as_percent_of_the_mean_size": 32.1, "mean_absolute_difference_in_changes_between_members_as_percent_of_their_mean_size": null}}}, {"quantity": "the path's highest free energy above the separate reactants at 25 °C, in kJ/mol", "methods_and_checks": ["Each cluster is a free molecule, whose name gives the bond that breaks after a dash, or as atoms 1 and 2 of its SMILES, and one step's rate isn't a film's etch rate. The functionals' values are def2-TZVPD single points by PySCF 2.15.1, in SMD water unless another continuum is named, on B3LYP-D4's structures, which a learned potential proposed, and with B3LYP-D4's vibrations. Any CCSD(T) is Psi4 1.11's DLPNO, with MP2's correction to the basis limit and ωB97M-V's solvation. The separate reactants are the cluster alone, and the etchant with its waters, each at 1 mol/L but for water, which is pure. Every method's barrier is along the path whose top is the lowest found by ωB97M-V, though it may start from a minimum beside that path, and every method's highest free energy is on that same path, which needn't be the lowest by the other methods. These calculations missed their check against measurements. ωB97M-V's barriers are 13 kJ/mol (17%) off on average for molecules in water, and order 49 of 53 clearly different pairs rightly, but its differences are about as far off as the measured ones are large. Against films' etch rates it's 27 kJ/mol (30%) off for Si, Ge and their compounds, and 44 (54%) too low for metals' oxides. It orders only 24 of 35 clear pairs of films rightly, and wrongly makes nitride faster than silica in dilute HF, and Ge slower than Si in H₂O₂.", "Water's own path also runs in such a bath, so a barrier above water's doesn't mean that this etchant slows the step."], "members": [{"member": "Si(NH₂)₂(OH)–NH₂", "ωB97M-V": 6.4, "PBE0-D3(BJ)": 2.0, "r²SCAN-D4": -1.7, "LC-ωPBE-D3(BJ)": 4.1, "ωB97M-V in C-PCM": 12.9}, {"member": "Si(NH₂)(OH)₂–NH₂", "ωB97M-V": 2.1, "PBE0-D3(BJ)": 0.5, "r²SCAN-D4": -5.8, "LC-ωPBE-D3(BJ)": 1.3, "ωB97M-V in C-PCM": 4.2}, {"member": "Si(OH)₃–NH₂", "ωB97M-V": 21.2, "PBE0-D3(BJ)": 16.8, "r²SCAN-D4": 11.6, "LC-ωPBE-D3(BJ)": 21.4, "CCSD(T)": 28.7, "ωB97M-V in C-PCM": 24.8}], "agreement": {"margin": 4.0, "all methods": {"on_each_member's_sign": {"agree": 1, "disagree": 1, "too_close_to_tell": 1}, "on_each_pair's_order": {"agree": 2, "disagree": 0, "too_close_to_tell": 1}}, "PBE0-D3(BJ) against ωB97M-V": {"on_each_member's_sign": {"agree": 1, "disagree": 0, "too_close_to_tell": 2}, "on_each_pair's_order": {"agree": 2, "disagree": 0, "too_close_to_tell": 1}, "mean_difference": -3.47, "mean_absolute_difference_as_percent_of_the_mean_size": 35.0, "mean_absolute_difference_in_changes_between_members_as_percent_of_their_mean_size": 14.7}, "r²SCAN-D4 against ωB97M-V": {"on_each_member's_sign": {"agree": 1, "disagree": 0, "too_close_to_tell": 2}, "on_each_pair's_order": {"agree": 3, "disagree": 0}, "mean_difference": -8.53, "mean_absolute_difference_as_percent_of_the_mean_size": 86.2, "mean_absolute_difference_in_changes_between_members_as_percent_of_their_mean_size": 8.9}, "LC-ωPBE-D3(BJ) against ωB97M-V": {"on_each_member's_sign": {"agree": 2, "disagree": 0, "too_close_to_tell": 1}, "on_each_pair's_order": {"agree": 2, "disagree": 0, "too_close_to_tell": 1}, "mean_difference": -0.967, "mean_absolute_difference_as_percent_of_the_mean_size": 11.1, "mean_absolute_difference_in_changes_between_members_as_percent_of_their_mean_size": 13.1}, "ωB97M-V in C-PCM against ωB97M-V": {"on_each_member's_sign": {"agree": 2, "disagree": 0, "too_close_to_tell": 1}, "on_each_pair's_order": {"agree": 3, "disagree": 0}, "mean_difference": 4.07, "mean_absolute_difference_as_percent_of_the_mean_size": 41.1, "mean_absolute_difference_in_changes_between_members_as_percent_of_their_mean_size": 23.0}}}]}